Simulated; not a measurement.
{"formula": "La4PtAg3", "space_group": "Pmm2", "property": "orbital make-up of the electronic states", "method": {"name": "r²SCAN, with Löwdin's projections of the states", "program": "our DFT code", "known_error": "In our tests on 61 crystals, our DFT code and VASP agreed within 0.05 eV on a centre and 1 point on a share nine times in ten, but another choice of orbitals often changes a share by 10 to 60% of itself, and typically moves a centre by 0.1 eV, or by 0.3 for an early metal's d and 0.7 for a metal's p."}, "notes": ["Our DFT code projects the states on free atoms' orbitals, made orthogonal by Löwdin's method, and our own script averages over energy, so counts and shares are approximate.", "A shell's centre is the mean energy of the middle 80% of its filled states, over all its element's atoms, and its marks are the means around their 10% and 90% points. Its count includes its share of the bonds, so a formally empty shell has one too.", "Energies are from the Fermi level, and states are counted down to −12 eV, or −17 for La 5d. A shell may have gaps between its marks, so its centre is a mean and needn't be a level. Weight in a distant band can pull a mark far out, and the centre too.", "Densities of states are of both spins, and are converged to about 5%, except beside narrow peaks and in dips. Those at the Fermi level are averaged over about 0.1 eV, so beside a steep edge they take in its tail.", "The rest of the states lies in shells that aren't named, such as most elements' outer s, or in no orbital, as between the atoms. Most metals' empty p shells aren't projected on, so their neighbours' counts and shares take in part of that weight.", "The d shell of La is wide enough to take in part of the neighbours' states, so its weight in the filled states and at the Fermi level can be too high.", "The f shell of La is empty in the free atom, so its count is mixed in from other states, and its weight in the filled states and at the Fermi level depends much on the projection.", "These states are calculated without spin–orbit coupling, which would split Pt 5d."], "values": {"filled_shells": {"La 5d": {"electrons_per_atom": 2.2, "centre_eV": -1.83, "lower_mark_eV": -4.9, "upper_mark_eV": -0.2}, "La 4f": {"electrons_per_atom": 0.1, "centre_eV": -1.92, "lower_mark_eV": -5.2, "upper_mark_eV": -0.1}, "Pt 5d": {"electrons_per_atom": 8.9, "centre_eV": -3.35, "lower_mark_eV": -4.0, "upper_mark_eV": -2.7}, "Ag 4d": {"electrons_per_atom": 9.7, "centre_eV": -5.31, "lower_mark_eV": -5.7, "upper_mark_eV": -4.7}}, "states_at_the_fermi_level_per_eV_per_atom": 0.88, "mean_states_per_eV_per_atom_in_ranges_from_the_fermi_level": {"−1.5 to 0 eV": 0.57, "−0.3 to 0 eV": 0.89, "0 to 0.3 eV": 0.85, "0 to 1.5 eV": 1.29}, "shares_at_the_fermi_level_percent": {"La 5d": 69, "La 4f": 7, "Ag 4d": 2, "Pt 5d": 2, "the rest": 20}, "states_at_the_fermi_level_per_eV_per_atom_of_its_element": {"La 5d": 1.22, "La 4f": 0.12, "Pt 5d": 0.12, "Ag 4d": 0.048}}, "structure": {"cell": {"a": 4.03, "b": 4.862, "c": 11.382}, "sites": [["La", "1a", 0, 0, 0], ["La", "1b", 0, 0.5, 0.2909], ["La", "1c", 0.5, 0, 0.5305], ["La", "1d", 0.5, 0.5, 0.7877], ["Pt", "1a", 0, 0, 0.7383], ["Ag", "1b", 0, 0.5, 0.5724], ["Ag", "1c", 0.5, 0, 0.2271], ["Ag", "1d", 0.5, 0.5, 0.0719]], "relaxed_in": "r²SCAN", "starting_structure": "a guess, made by putting other elements into a known structure and scaling its cell"}, "ground_state": {"method": "r²SCAN", "program": "our DFT code", "energy_above_hull_meV_per_atom": 19, "magnetic_order": "none"}, "notes_on_the_results": {"notes": ["Within 1.5 eV of the Fermi level the density of states, per eV and atom and averaged over about 0.1 eV, is highest (1.71) at +1.05 eV. Within 1.5 eV of the Fermi level it is lowest (0.11) at the lower end of that range."]}, "run_times": {"this_property": ["Our DFT code, r²SCAN single point with density of states (8 atoms, 189 k-points, 1,344-point k-mesh for the density of states): 51 s on 16 vCPUs (AMD EPYC)."]}}